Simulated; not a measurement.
{"reaction": "PtF6 + SiH4 → Pt(SiH3)F5 + HF", "what": "Silylation in the gas: the SiH3 of SiH4 takes the place of F on Pt, and that leaves with its H.", "about": "One reaction of two uncharged molecules in the gas. The first is a precursor for atomic layer or chemical vapour deposition, a fragment of one or the product of its earlier exchanges, and the other a co-reactant, etchant, by-product or radical that it may meet. Such reactions run where doses overlap, and are only analogues of those on a surface. The reaction was listed by rule, so the same pair may react faster in another way, and its molecules may never have been made. Each is taken as a monomer, though some, such as BH3 and many of Al's, dimerise. Formulas show which atoms are joined, and no multiple bonds.", "method": {"program": "PySCF 2.15.1, in Gaussian basis sets with density fitting. Elements beyond Kr have scalar-relativistic core potentials, and lighter ones no relativity.", "search": "The learned potential OrbMol-v2 searched each molecule's shapes, conformers and spins. It sought the path from random guesses with the bonds half made, and by drawing the free molecules together, and followed each saddle down on both sides. Isomers of one complex are taken to interconvert freely.", "structures": "The lowest few forms of each molecule and the lowest path's saddles were relaxed in ωB97X-D3(BJ), in def2-TZVP with def2-SVP on C and H. So were that path's intermediates, and the reactants' complex and the deepest one where the potential binds them by over 34 kJ/mol, in one whole spin. That functional also gave the harmonic vibrations (by finite differences), the dipoles, the Mayer bond orders and the Hirshfeld charges, whose free atoms are spherical, spin-restricted Hartree–Fock ones."}, "no_result": "No minimum was found in which Pt(SiH3)F5 stays as it's written. In ωB97X-D3(BJ) the lowest of its 9 starts relaxed to a form in which a new F–Si bond has formed. So no path was sought.", "run_times": ["search over shapes, conformers and spins, with the learned potential OrbMol-v2, 4 runs (2 to 10 atoms): 12 to 89 s each on 4 vCPUs (AMD EPYC, Intel Xeon).", "ωB97X-D3(BJ) relaxations and vibrations, and single points in four functionals, in PySCF (7 atoms): 4,288 s on 16 vCPUs (AMD EPYC).", "ωB97X-D3(BJ) relaxations and vibrations, and single points in four functionals, in PySCF, 2 runs (2 to 5 atoms): 10 to 24 s each on 4 vCPUs (AMD EPYC).", "ωB97X-D3(BJ) relaxations and vibrations, and single points in four functionals, in PySCF (10 atoms): 6,833 s on 8 vCPUs (AMD EPYC)."]}